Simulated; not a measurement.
{"formula": "CuInPoSe", "space_group": "I2_12_12_1", "property": "plasma frequency and Fermi velocity", "method": {"name": "r²SCAN+rVV10", "program": "The DFT code and BoltzTraP2 26.3.1", "known_error": "In our tests on 28 metals, its plasma frequencies missed the measured ones by 13% in the median and were mostly too high, most of all in the magnets Fe and FeSn, at 1.7 and 2.6 times the measured."}, "notes": ["The remaining notes are on the crystal's structure and ground state.", "Nearly all the compounds of Po from which the hull is built are copies of like elements' compounds, so a missing competing phase is likelier than usual.", "r²SCAN+rVV10 puts Cu's and Ag's filled d levels too high, so such a compound's gap is typically 0.6 to 1.1 eV too narrow, and can close."], "caution": "Some of these results are doubtful; see the notes after them.", "structure": {"cell": {"a": 6.086, "b": 6.076, "c": 12.26}, "sites": [["Cu", "4c", 0, 0.25, 0.1509], ["In", "4c", 0, 0.25, 0.6301], ["Po", "4b", 0.25, 0.4501, 0], ["Se", "4a", 0.2302, 0, 0.25]], "relaxed_in": "r²SCAN+rVV10", "starting_structure": "a guess, made by putting other elements into another crystal's structure, with its cell estimated from like compounds, by learned potentials and a fit to DFT's volumes"}, "values": {"plasma_frequency_eV": null, "rms_fermi_velocity_1e5_m_per_s": null, "resistivity_times_mean_free_path_1e-16_ohm_m2": null}, "ground_state": {"method": "r²SCAN+rVV10", "program": "dft", "energy_above_hull_meV_per_atom": 60, "magnetic_order": "none"}, "notes_on_the_results": {"notes": ["BoltzTraP2 interpolated the bands from 16242 irreducible k-points. The sums over the Fermi surface are at 300 K, without spin–orbit coupling. The plasma frequency is Drude's, unscreened. All electrons are taken to have one mean free path λ, which isn't calculated. Correlations that make electrons heavier are left out. The figures below failed a check, so they are only a guide, and aren't given as values.", "The plasma frequency is 0.24 eV along a, 0.19 along c and 0.18 along b, with a root mean square of 0.21. The root-mean-square velocity is 3.74 × 10⁵ m/s. On their own k-mesh, these sums have 0.003 states per eV and atom at the Fermi level.", "The resistivity times λ is 3900 × 10⁻¹⁶ Ω m² along a, 6000 along c and 6800 along b, with a harmonic mean of 5300. A product of over 999 isn't given as a value, since it is only rough, and the k-mesh's noise can make it far too low.", "With under 0.02 states per eV and atom at the Fermi level the sums are unsure, since the k-meshes may miss or misjudge such small pockets of carriers. The valence and conduction bands overlap by next to nothing, if at all, so the number of carriers depends strongly on the temperature.", "A plasma frequency under 0.2 eV may be mostly the k-mesh's noise."]}, "run_times": {"this_property": ["r²SCAN+rVV10 single point with band energies, 27 runs (8 atoms, 200 k-points): from 34 s (bands at 65 k-points) to 6.2 min (bands at 1,625 k-points) on 16 vCPUs (Intel Xeon), summing to 88 min.", "BoltzTraP2, band interpolation and Boltzmann transport, 5 runs (8 atoms, 4 bands): from 2 s (65 irreducible k-points) to 53 s (2,735 irreducible k-points) on 4 vCPUs (AMD EPYC), summing to 72 s.", "BoltzTraP2, band interpolation and Boltzmann transport, 2 runs (8 atoms, 4 bands): 2.7 min (7,223 irreducible k-points) and 17 min (16,242 irreducible k-points) on 32 vCPUs.", "Together these used 34 vCPU-hours."]}}